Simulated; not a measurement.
{"material": "Fd-3m Lu₂Sn₂O₇(110) on P-4m2 InGaP₂(100) [zincblende (110)]", "family": "junctions of semiconductors and insulators", "design": {"substrate": "InGaP2", "film": "Lu2Sn2O7", "fit": 1}, "method": "One abrupt interface between two stoichiometric slabs in vacuum, at 0 K, with the film strained to the substrate. Indices are on the axes of each space group's standard setting. Each crystal was relaxed beforehand in r²SCAN+rVV10 in VASP. The learned potential PET-MAD ranked its faces and endings, and with D3 chose the arrangement, and but for magnetic metals and some other magnets set the film's thinning and inner displacements and each slab's far face, which DFT holds as they are. r²SCAN+rVV10 in our DFT code (PAW, 480 eV, dipole correction) relaxed up to 6 Å on each side of the interface, and the same atoms of each slab alone, for up to three pairs of endings. The values are those of the pair with the highest work of separation less the cost of its two cuts, which is the potential's less what the bare slabs gain in DFT. Band edges are those of the unstrained bulk crystals in HSE06, plus any spin–orbit shift from r²SCAN in VASP, lined up by the atoms' potentials in each slab's middle, and followed to the interface along any field there.", "check_against_measurements": {"summary": "The valence offsets were compared with published measurements on 103 pairs, whatever face was measured, and the conduction offsets on 40, many of them derived from measured gaps. They were 0.91 and 0.93 eV off (root mean square). Half of the valence offsets were within 0.38 eV, but 19 missed by over 1 eV, and the worst by 3.9 eV. Sorted afterwards, those with a face that is said to be made neutral by a partly filled plane, or with a warning of a field, did no better than predicting no change, and those with a gap of over 6 eV were about 1.2 eV off. The work and the dipole are unchecked. About a fifth of the library was added after this comparison: most of its magnets, ordered alloys and semimetals, every crystal of over 24 atoms, and those with Pr, Nd or a noble gas.", "properties": {"valence offset": {"bar": "missed, with a mean error in a change of 0.92 eV, against a bar of 0.35 and 1.76 for predicting no change", "least_change_taken_as_resolved": "0.95 eV"}, "conduction offset": {"bar": "missed, with a mean error in a change of 0.70 eV, against a bar of 0.35 and 1.42 for predicting no change", "least_change_taken_as_resolved": "0.95 eV"}}}, "known_limit": "Where our DFT code holds a lanthanide's 4f shell in the core, it uses pslibrary's PAW files with an added f projector. That projector was set by agreement with VASP, so a repeat in VASP isn't wholly independent.", "warnings": ["Under this face, InGaP₂'s ordered cell has planes with unlike shares of In and Ga, where a random alloy's are alike. So its bare levels and the values belong to this ordering and ending, and needn't be the alloy's.", "The 4f electrons of Lu are held in the core, as for a trivalent atom, by pslibrary's PAW files with an added f projector that was set by agreement with VASP.", "InGaP₂ is a small ordered cell, which stands for a crystal whose mixed atoms are usually disordered. Its gap and band edges may differ from a random one's by a few tenths of an eV.", "Nothing tests how far the two crystals would react in time, or whether this interface could be grown. Other faces, endings or oxygen contents can give very different values."], "caution": "Some of these results are doubtful; see the notes after them.", "substrate": {"formula": "InGaP2", "space_group": "P-4m2", "lattice_lengths_A": [3.985, 3.985, 5.709], "face": "(100)", "cells_in_the_ending": 1, "outer_planes_before_relaxing": "GaP, InP at 2.0 Å", "on_the_relaxed_bare_face": "each element's outermost atom lies at a depth of 0.0 Å for P, 0.7 Å for Ga and 2.1 Å for In", "hse06_gap_eV": 1.78, "r2scan_rvv10_gap_without_spin_orbit_coupling_eV": 1.39, "spin_orbit_coupling_included": true, "bare_ionisation_energy_eV": 5.76, "bare_electron_affinity_eV": 3.98}, "film": {"formula": "Lu2Sn2O7", "space_group": "Fd-3m", "lattice_lengths_A": [10.24, 10.24, 10.24], "face": "(110)", "cells_in_the_ending": 1, "outer_planes_before_relaxing": "LuSnO₂, O₂ at 0.5 Å, Lu₂Sn₂O₆ at 2.0 Å (the cut goes through a plane of Lu₂Sn₂O₄, and leaves it partly filled, with LuSnO₂)", "on_the_relaxed_bare_face": "each element's outermost atom lies at a depth of 0.0 Å for O, 0.2 Å for Sn and 0.3 Å for Lu", "note": "The lattice lengths are the unstrained crystal's, and the bare levels the strained film's.", "hse06_gap_eV": 4.45, "r2scan_rvv10_gap_without_spin_orbit_coupling_eV": 3.46, "spin_orbit_coupling_included": true, "bare_ionisation_energy_eV": 7.33, "bare_electron_affinity_eV": 2.88}, "fit": "1 cell of Lu₂Sn₂O₇(110) on 3 of InGaP₂(100), with [1-10] along [011], in 68.2 Å² and 182 atoms; the film is strained by −3.4% and −4.7% in the plane and +3.5% along its normal", "values": {"valence_offset_eV": -2.37, "conduction_offset_eV": 0.3, "work_of_separation_J_per_m2": 0.93, "shortest_distance_across_A": 1.64, "interface_dipole_eV": -0.8, "alignment": "straddling (type I), with the lower conduction edge in InGaP₂ and the higher valence edge in InGaP₂"}, "standard_errors": {"work_of_separation_J_per_m2": 0.03, "valence_offset_eV": 0.02, "conduction_offset_eV": 0.02, "interface_dipole_eV": 0.19}, "definitions": {"valence_offset_eV": "The film's valence edge less the substrate's.", "conduction_offset_eV": "The film's conduction edge less the substrate's.", "work_of_separation_J_per_m2": "The energy to part the interface into two relaxed slabs, with the film still strained.", "shortest_distance_across_A": "The shortest distance between an atom of the substrate and one of the film.", "interface_dipole_eV": "How far joining raises the film's levels against the substrate's, from where a common vacuum level puts them.", "standard_errors": "Rough allowances for tied endings, a field in a slab, charge in r²SCAN's bands or a semimetal's gap on the k-mesh. They aren't statistical, and leave out the method's own error."}, "search": ["the learned potential PET-MAD, with D3's dispersion, relaxed 32 placings of 2 pairs of endings, and has a work of separation of 0.86 J/m² for this one", "InGaP₂ ends, before relaxing and in one cell of its face, in GaP, InP at 2.0 Å", "Lu₂Sn₂O₇ ends, before relaxing and in one cell of its face, in LuSnO₂, O₂ at 0.5 Å, Lu₂Sn₂O₆ at 2.0 Å (the cut goes through a plane of Lu₂Sn₂O₄, and leaves it partly filled, with LuSnO₂)", "InGaP₂'s indices are on its ordered cell's axes, and its (100) is the (110) face of its parent zincblende"], "other_endings": ["in the same DFT with InGaP₂ ending in InP, GaP at 2.0 Å, which ranks 0.07 J/m² behind: valence offset −2.32 eV, conduction offset +0.35 eV, dipole −0.41 eV and work of separation 0.87 J/m², with a bare ionisation energy of 5.42 eV for InGaP₂ and O–P nearest across (its joined cell's furthest atom, of O, moved 1.83 Å; less sure, for a rearranged joined cell and the start of a reaction or of mixing)", "another pair of endings ties with the first, in this ranking or in the potential's alone, so its values could have come first"], "bonding": "shortest distance across 1.64 Å (O–P, the film's atom first); contacts within 1.17 times their covalent radii and 0.7 Å of both atoms' shortest: O–P 1.5 per nm² at 1.64 Å, O–Ga 1.5 per nm² at 1.86 Å, Sn–Ga 1.5 per nm² at 2.67 Å, Lu–P 1.5 per nm² at 2.73 Å", "structure": {"cell_A": [[3.985, 5.709, 0.0], [-7.969, 5.709, 0.0], [0.0, 0.0, 56.0]], "symbols": "In P Ga P In P Ga P In P Ga P In P Ga P In P Ga P In P Ga P In P Ga P In P Ga P In P Ga P In P Ga P In P Ga P In P Ga P In P Ga P In P Ga P In P Ga P In P Ga P In P Ga P In P Ga P O O Lu Sn O O Lu Lu Sn Sn O O O O O O O O O O Lu Lu Sn Sn O O O O Lu Lu Sn Sn O O O O O O O O O O Lu Lu Sn Sn O O O O Lu Lu Sn Sn O O O O O O O O O O Lu Lu Sn Sn O O O O Lu Lu Sn Sn O O O O O O O O O O Lu Lu Sn Sn O O O O Lu Lu Sn Sn O O O O O O O O Lu Sn O O", "substrate_atoms": 72, "positions_from_the_learned_potential_A": [[-3.99, 5.31, 7.1], [-2.0, 9.66, 6.53], [-1.99, 8.55, 8.64], [-3.98, 7.24, 8.67], [-3.98, 5.7, 10.7], [-1.99, 9.84, 10.67], [-1.99, 8.56, 12.67], [-3.98, 7.26, 12.67], [-3.98, 5.71, 14.66], [-1.99, 9.87, 14.66], [-1.99, 8.56, 16.65], [-3.98, 7.26, 16.65], [-3.98, 5.71, 18.65], [-1.99, 9.87, 18.65], [-1.99, 8.56, 20.64], [-3.98, 7.26, 20.64], [-3.98, 5.71, 22.63], [-1.99, 9.87, 22.63], [-1.99, 8.56, 24.57], [-3.96, 7.27, 24.58], [-3.91, 5.72, 26.56], [-5.98, 4.32, 26.42], [-1.88, 8.51, 28.11], [-3.91, 7.34, 28.46], [-3.99, 11.01, 7.1], [1.99, 3.95, 6.53], [-5.98, 8.55, 8.64], [0.0, 1.53, 8.67], [-3.98, 11.41, 10.7], [1.99, 4.13, 10.67], [1.99, 2.85, 12.67], [-0.0, 1.55, 12.67], [0.0, 0.0, 14.66], [1.99, 4.16, 14.66], [1.99, 2.85, 16.65], [-0.0, 1.55, 16.65], [0.0, 0.0, 18.65], [1.99, 4.16, 18.65], [1.99, 2.85, 20.64], [-0.0, 1.55, 20.64], [0.0, 0.0, 22.63], [1.99, 4.16, 22.63], [-5.97, 8.55, 24.59], [0.0, 1.53, 24.67], [-0.03, 0.14, 26.83], [2.04, 4.19, 26.54], [-6.03, 8.27, 28.2], [0.05, 1.51, 29.01], [-0.01, 5.31, 7.1], [-2.0, 3.95, 6.53], [-1.99, 2.84, 8.64], [0.0, 7.24, 8.67], [0.0, 5.7, 10.7], [-1.99, 4.13, 10.67], [-1.99, 2.85, 12.67], [-0.0, 7.26, 12.67], [0.0, 5.71, 14.66], [-1.99, 4.16, 14.66], [-1.99, 2.85, 16.65], [-0.0, 7.26, 16.65], [0.0, 5.71, 18.65], [-1.99, 4.16, 18.65], [-1.99, 2.85, 20.64], [-0.0, 7.26, 20.64], [0.0, 5.71, 22.63], [-1.99, 4.16, 22.63], [-2.0, 2.82, 24.64], [-0.02, 7.21, 24.7], [-0.06, 5.54, 26.67], [-2.06, 4.03, 26.7], [-2.0, 2.8, 28.82], [-0.03, 7.07, 28.7], [-2.85, 4.0, 49.47], [-0.8, 6.95, 49.46], [-2.97, 6.28, 49.19], [-0.75, 8.97, 49.26], [-2.76, 8.63, 49.13], [-5.09, 5.29, 49.11], [-0.04, 6.31, 47.41], [-2.01, 3.49, 47.4], [-3.95, 9.22, 47.59], [-6.04, 6.23, 47.58], [-2.26, 5.77, 47.33], [1.9, 7.1, 47.32], [-3.84, 11.17, 47.78], [-4.93, 7.68, 48.29], [-0.33, 8.67, 47.35], [0.1, 4.11, 47.54], [-2.96, 8.51, 45.98], [-5.1, 9.75, 45.97], [-6.89, 7.19, 45.98], [-5.07, 5.51, 45.96], [2.91, 6.36, 45.65], [-2.94, 6.26, 45.37], [-1.09, 9.21, 45.58], [0.95, 3.48, 45.79], [-3.17, 4.0, 45.22], [-0.89, 2.95, 45.28], [0.82, 5.41, 45.27], [-0.9, 7.25, 45.21], [-6.06, 6.38, 43.71], [-4.09, 9.21, 43.7], [-2.01, 3.44, 43.68], [-0.0, 6.31, 43.68], [3.9, 5.64, 43.71], [-4.01, 7.04, 43.65], [-1.78, 5.42, 43.63], [1.75, 7.19, 43.68], [1.63, 2.98, 43.77], [-1.79, 9.72, 43.74], [-0.94, 2.94, 42.06], [-3.12, 3.99, 42.06], [-0.89, 7.2, 42.06], [0.82, 5.44, 42.06], [-3.02, 6.32, 41.82], [2.95, 6.32, 41.82], [0.96, 3.47, 41.82], [-1.03, 9.17, 41.82], [-5.11, 9.7, 41.59], [-2.93, 8.65, 41.59], [-5.16, 5.44, 41.58], [-6.87, 7.2, 41.59], [-0.03, 6.32, 39.95], [-2.03, 3.47, 39.95], [-4.02, 9.18, 39.95], [-6.01, 6.32, 39.95], [-2.07, 5.63, 39.95], [2.0, 7.01, 39.95], [-3.78, 11.13, 39.95], [-4.26, 7.22, 39.95], [-0.35, 8.7, 39.95], [0.28, 3.94, 39.95], [-2.93, 8.65, 38.31], [-5.11, 9.7, 38.31], [-6.87, 7.2, 38.31], [-5.15, 5.44, 38.32], [2.95, 6.32, 38.08], [-3.02, 6.32, 38.07], [-1.03, 9.18, 38.07], [0.96, 3.47, 38.08], [-3.12, 3.99, 37.84], [-0.94, 2.94, 37.84], [0.82, 5.44, 37.83], [-0.89, 7.2, 37.84], [-6.05, 6.36, 36.22], [-4.06, 9.18, 36.21], [-2.01, 3.46, 36.22], [-0.02, 6.31, 36.22], [3.91, 5.62, 36.27], [-3.99, 7.01, 36.24], [-1.8, 5.44, 36.23], [1.73, 7.2, 36.22], [1.65, 2.96, 36.13], [-1.73, 9.69, 36.12], [-0.86, 2.98, 34.65], [-3.15, 3.94, 34.6], [-0.83, 7.25, 34.6], [0.79, 5.36, 34.65], [-2.92, 6.24, 34.49], [2.87, 6.38, 34.42], [1.02, 3.42, 34.11], [-1.07, 9.2, 34.22], [-5.03, 9.85, 34.07], [-2.98, 8.47, 34.01], [-5.02, 5.53, 33.92], [-6.97, 7.07, 34.07], [0.03, 6.26, 32.62], [-1.95, 3.44, 32.57], [-4.03, 9.16, 32.43], [-6.07, 6.34, 32.38], [-2.14, 5.7, 32.57], [1.97, 7.05, 32.63], [-3.64, 10.99, 31.9], [-5.66, 8.2, 31.92], [-0.32, 8.69, 32.34], [0.11, 4.1, 32.41], [-2.79, 8.22, 31.2], [-4.81, 5.52, 31.06], [-2.77, 6.09, 30.6], [-1.06, 9.27, 30.54], [-2.52, 3.88, 30.27], [-0.54, 6.56, 30.16]], "relaxed_positions_A": [[-3.99, 5.31, 7.1], [-2.0, 9.66, 6.53], [-1.99, 8.55, 8.64], [-3.98, 7.24, 8.67], [-3.98, 5.7, 10.7], [-1.99, 9.84, 10.67], [-1.99, 8.56, 12.67], [-3.98, 7.26, 12.67], [-3.98, 5.71, 14.66], [-1.99, 9.87, 14.66], [-1.99, 8.56, 16.65], [-3.98, 7.26, 16.65], [-3.98, 5.71, 18.65], [-1.99, 9.87, 18.65], [-1.99, 8.56, 20.64], [-3.98, 7.26, 20.64], [-3.98, 5.71, 22.63], [-1.99, 9.87, 22.63], [-1.97, 8.56, 24.57], [-3.95, 7.28, 24.57], [-3.88, 5.72, 26.53], [-5.95, 4.32, 26.41], [-1.86, 8.53, 28.14], [-3.88, 7.33, 28.46], [-3.99, 11.01, 7.1], [1.99, 3.95, 6.53], [-5.98, 8.55, 8.64], [0.0, 1.53, 8.67], [-3.98, 11.41, 10.7], [1.99, 4.13, 10.67], [1.99, 2.85, 12.67], [0.0, 1.55, 12.67], [0.0, 0.0, 14.66], [1.99, 4.16, 14.66], [1.99, 2.85, 16.65], [0.0, 1.55, 16.65], [0.0, 0.0, 18.65], [1.99, 4.16, 18.65], [1.99, 2.85, 20.64], [0.0, 1.55, 20.64], [0.0, 0.0, 22.63], [1.99, 4.16, 22.63], [-5.96, 8.55, 24.59], [0.01, 1.53, 24.68], [0.0, 0.13, 26.84], [2.05, 4.2, 26.57], [-5.99, 8.26, 28.21], [0.09, 1.48, 29.04], [-0.01, 5.31, 7.1], [-2.0, 3.95, 6.53], [-1.99, 2.84, 8.64], [0.0, 7.24, 8.67], [0.0, 5.7, 10.7], [-1.99, 4.13, 10.67], [-1.99, 2.85, 12.67], [0.0, 7.26, 12.67], [0.0, 5.71, 14.66], [-1.99, 4.16, 14.66], [-1.99, 2.85, 16.65], [0.0, 7.26, 16.65], [0.0, 5.71, 18.65], [-1.99, 4.16, 18.65], [-1.99, 2.85, 20.64], [0.0, 7.26, 20.64], [0.0, 5.71, 22.63], [-1.99, 4.16, 22.63], [-1.99, 2.82, 24.65], [-0.01, 7.2, 24.72], [-0.04, 5.56, 26.73], [-2.03, 4.02, 26.72], [-1.94, 2.79, 28.85], [-0.01, 7.12, 28.76], [-2.88, 4.01, 49.39], [-0.83, 6.96, 49.38], [-3.0, 6.3, 49.11], [-0.77, 8.99, 49.18], [-2.79, 8.65, 49.05], [-5.11, 5.3, 49.02], [-0.07, 6.32, 47.33], [-2.04, 3.5, 47.32], [-3.98, 9.23, 47.51], [-6.06, 6.25, 47.5], [-2.29, 5.78, 47.25], [1.87, 7.11, 47.24], [-3.87, 11.19, 47.69], [-4.96, 7.69, 48.21], [-0.35, 8.68, 47.27], [0.07, 4.12, 47.46], [-2.99, 8.52, 45.9], [-5.12, 9.76, 45.88], [-6.92, 7.2, 45.9], [-5.1, 5.52, 45.88], [2.88, 6.37, 45.57], [-2.96, 6.27, 45.29], [-1.11, 9.22, 45.5], [0.93, 3.49, 45.71], [-3.2, 4.01, 45.14], [-0.92, 2.97, 45.2], [0.79, 5.42, 45.19], [-0.93, 7.26, 45.13], [-6.09, 6.39, 43.62], [-4.12, 9.22, 43.62], [-2.03, 3.46, 43.6], [-0.03, 6.33, 43.6], [3.87, 5.65, 43.63], [-4.03, 7.05, 43.57], [-1.8, 5.43, 43.55], [1.73, 7.21, 43.6], [1.6, 2.99, 43.69], [-1.81, 9.73, 43.66], [-0.96, 2.95, 41.97], [-3.14, 4.0, 41.98], [-0.92, 7.21, 41.98], [0.8, 5.45, 41.98], [-3.05, 6.33, 41.74], [2.93, 6.33, 41.74], [0.93, 3.48, 41.74], [-1.06, 9.19, 41.74], [-5.14, 9.71, 41.5], [-2.95, 8.66, 41.5], [-5.18, 5.45, 41.5], [-6.89, 7.21, 41.5], [-0.06, 6.34, 39.87], [-2.06, 3.48, 39.86], [-4.04, 9.19, 39.87], [-6.04, 6.34, 39.87], [-2.09, 5.64, 39.87], [1.97, 7.03, 39.87], [-3.81, 11.15, 39.87], [-4.29, 7.23, 39.87], [-0.38, 8.71, 39.87], [0.25, 3.96, 39.87], [-2.96, 8.66, 38.23], [-5.14, 9.71, 38.23], [-6.89, 7.21, 38.23], [-5.18, 5.45, 38.23], [2.93, 6.33, 37.99], [-3.05, 6.33, 37.99], [-1.06, 9.19, 37.99], [0.94, 3.48, 37.99], [-3.14, 4.0, 37.76], [-0.96, 2.95, 37.76], [0.79, 5.45, 37.75], [-0.92, 7.21, 37.76], [-6.06, 6.36, 36.14], [-4.07, 9.19, 36.15], [-2.04, 3.48, 36.14], [-0.06, 6.32, 36.14], [3.88, 5.63, 36.22], [-4.02, 7.03, 36.21], [-1.85, 5.47, 36.17], [1.69, 7.23, 36.19], [1.68, 2.94, 36.0], [-1.78, 9.73, 36.06], [-0.87, 2.99, 34.6], [-3.18, 3.95, 34.54], [-0.86, 7.27, 34.53], [0.77, 5.37, 34.6], [-2.95, 6.24, 34.44], [2.78, 6.44, 34.42], [1.0, 3.43, 34.0], [-1.11, 9.23, 34.18], [-5.05, 9.99, 33.95], [-3.06, 8.47, 34.08], [-5.06, 5.61, 33.96], [-7.12, 7.02, 33.94], [-0.03, 6.29, 32.54], [-2.0, 3.46, 32.49], [-4.08, 9.09, 32.45], [-6.05, 6.37, 32.36], [-2.16, 5.68, 32.56], [1.91, 7.07, 32.62], [-3.17, 10.62, 31.61], [-5.81, 8.28, 32.02], [-0.45, 8.78, 32.28], [0.05, 4.15, 32.36], [-2.92, 8.04, 31.26], [-4.73, 5.63, 31.08], [-2.72, 6.0, 30.55], [-1.46, 9.44, 30.61], [-2.34, 3.88, 30.31], [-0.52, 6.59, 30.22]], "largest_force_eV_per_A": 0.059}, "notes_on_the_results": {"warnings": ["In the slab of Lu₂Sn₂O₇, the elements' potentials have shifted from the bulk's by amounts that differ by 0.43 eV, and their mean places its edges.", "Lu₂Sn₂O₇'s bare levels, and so the dipole, are those of its partly filled plane, and may be far from a real surface's. So may the line-up, where the crystals hardly bond.", "The joined cell has rearranged, moving an atom of O in Lu₂Sn₂O₇ by 1.9 Å, and another search could end elsewhere.", "The crystals have begun to react or mix, and the values include that. These atoms have lost at least half of their shortest bonds to their own crystal, and are bonded to the other: 1 O of Lu₂Sn₂O₇ (from Sn to Ga) and 1 O of Lu₂Sn₂O₇ (from Sn to P)."]}, "run_times": ["structure search with the learned potential PET-MAD and D3 (182 atoms): 595 s on 16 vCPUs (AMD EPYC).", "r²SCAN+rVV10 potentials and edges of a bulk crystal in our DFT code (4 atoms): 5 s on 16 vCPUs (AMD EPYC).", "HSE06 band edges of a bulk crystal in our DFT code (4 atoms): 8 s on 16 vCPUs (AMD EPYC).", "r²SCAN+rVV10 potentials and edges of a bulk crystal in our DFT code (22 atoms): 13 s on 16 vCPUs (Intel Xeon).", "HSE06 band edges of a bulk crystal in our DFT code (22 atoms): 126 s on 60 vCPUs (AMD EPYC).", "r²SCAN+rVV10 relaxation of a slab in our DFT code, 3 runs (110 to 182 atoms): 460 to 4,295 s each on 16 vCPUs (AMD EPYC, Intel Xeon).", "r²SCAN+rVV10 single point of a slab in our DFT code, 3 runs (110 to 182 atoms): 198 to 2,029 s each on 16 vCPUs (AMD EPYC, Intel Xeon).", "r²SCAN+rVV10 relaxation of a slab in our DFT code, 2 runs (72 atoms): 61 to 85 s each on 16 vCPUs (Intel Xeon).", "r²SCAN+rVV10 single point of a slab in our DFT code, 2 runs (72 atoms): 51 to 114 s each on 16 vCPUs (Intel Xeon)."]}